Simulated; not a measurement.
{"property": "energy of slip along a plane", "host": "CdSe", "host_structure": "wurtzite", "slip": "slip by 1/3[-1 2 -1 0] on (1 0 -1 0)", "series": ["The slip by 1/3[-1 2 -1 0] on (1 0 -1 0) in wurtzite crystals", "Slip in wurtzite CdSe"], "definition": "It's the generalised stacking-fault energy: the excess over the perfect crystal, for each unit of area, as the crystal above a plane slips on that below. Its highest value is the unstable fault energy, and isn't a dislocation's Peierls barrier. On the straight path the atoms and the cell relax only along the normal. Its second half mirrors its first. On the free path they also relax sideways, at right angles to the vector. No atom relaxes along the vector, and the plane keeps its smallest cell, so a lower route may exist. Where the plane has unlike gaps between its layers of atoms, the curve is for one of them, which the structure shows.", "method": "r²SCAN, with plane waves and PAW, in a leaning periodic cell of 24 atoms with no vacuum, and one slip plane in its 23 Å. The learned potential PET-MAD mapped 165 shifts, up to 1.5 Å to either side of the straight path. Its lowest route gave the free path's starts. The plane waves faded out smoothly about a cutoff of 450 eV, with Gaussian smearing of 0.05 eV, and energies are taken to zero width. It was relaxed on 6×4×1 k-points, and its energy is on 11×7×1 (generalised). The DFT code's search for lower electronic states ran on each final structure, and included magnetic ones. HSE06, PBEsol and LDA repeated the highest points as single points on r²SCAN's structures, at 300, 300 and 300 eV. The structures were scaled by 0.992 for PBEsol and 0.980 for LDA, which brings the pure host to that functional's own volume. HSE06 took the coarser mesh, and its energies add r²SCAN's change from that to the finer one. There is no spin–orbit coupling, and no vibration or temperature. Neighbours are listed out to 3.24 Å, or to 1.22 times the nearest one's distance if that is more.", "known_errors": "The energy of slip hasn't been checked against measurements. Cells half as long again moved six curves' tops by 0.3% on average. A search on a wider grid, with about four times the points, found no lower unbroken path for any of 20 curves drawn at random.", "geometry_r2SCAN": {"vector_in_the_printed_cells_ang": [-4.34, 0.0, 0.0], "its_length_ang": 4.34, "gap_between_the_atomic_planes_ang": 2.506}, "straight_path": {"highest_energy_mJ_per_m2": {"r2SCAN": 507, "HSE06": 540, "PBEsol": 492, "LDA": 517}, "agreement": "The methods agree on the sign. They span 48, or 9% of their mean size.", "its_share_of_the_vector": 0.5, "steepest_slope_r2SCAN_GPa": 3.95, "curve_r2SCAN": {"share_of_the_vector": [0.062, 0.125, 0.188, 0.25, 0.312, 0.375, 0.438, 0.5], "energy_mJ_per_m2": [11.5, 46.2, 105, 186, 287, 392, 473, 507], "restoring_stress_GPa": [0.85, 1.71, 2.59, 3.41, 3.92, 3.62, 2.17, 0.0], "expansion_along_the_normal_ang": [0.0, -0.01, -0.02, -0.03, -0.03, -0.01, 0.02, 0.04], "gap_on_the_mesh_eV": [1.65, 1.62, 1.57, 1.5, 1.41, 1.33, 1.28, 1.2], "shortest_distance_across_the_plane_ang": ["Se–Cd 2.66", "Se–Cd 2.68", "Se–Cd 2.70", "Se–Cd 2.75", "Cd–Se 2.83", "Cd–Se 2.96", "Cd–Se 3.14", "Cd–Se 3.32"]}, "at_the_highest_point_r2SCAN": {"on_the_coarser_mesh_mJ_per_m2": 503, "nearest_inequivalent_atoms": [{"element": "Cd", "height_ang": -1.4, "neighbours_ang": "3 Se at 2.672", "bader_charge_e": 0.86}, {"element": "Se", "height_ang": -1.18, "neighbours_ang": "1 Cd at 2.670, 2 Cd at 2.717", "bader_charge_e": -0.87}, {"element": "Se", "height_ang": 0.95, "neighbours_ang": "1 Cd at 2.670, 2 Cd at 2.717", "bader_charge_e": -0.87}, {"element": "Cd", "height_ang": 1.18, "neighbours_ang": "3 Se at 2.672", "bader_charge_e": 0.86}, {"element": "Cd", "height_ang": 2.33, "neighbours_ang": "1 Se at 2.664, 1 Se at 2.674, 2 Se at 2.717", "bader_charge_e": 0.82}, {"element": "Se", "height_ang": 2.47, "neighbours_ang": "1 Cd at 2.653, 1 Cd at 2.664, 2 Cd at 2.673", "bader_charge_e": -0.8}], "cell_ang": [[4.34, 0.0, 0.0], [0.0, 7.078, 0.0], [-2.17, 0.0, 22.594]], "atoms_ang": ["Cd 0.000 7.074 1.269", "Se 0.000 4.414 1.198", "Cd 2.170 3.535 2.445", "Se 2.170 0.874 2.524", "Cd 2.170 7.074 5.042", "Se 2.170 4.414 4.951", "Cd 0.000 3.535 6.189", "Se 0.000 0.874 6.303", "Cd 0.000 7.074 8.829", "Se 0.000 4.414 8.692", "Cd 2.170 3.535 9.983", "Se 2.170 0.874 10.209", "Cd 0.000 7.074 12.568", "Se 0.000 4.414 12.342", "Cd 2.170 3.535 13.722", "Se 2.170 0.874 13.859", "Cd 2.170 7.074 16.362", "Se 2.170 4.414 16.247", "Cd 0.000 3.535 17.509", "Se 0.000 0.874 17.600", "Cd 0.000 7.074 20.106", "Se 0.000 4.414 20.027", "Cd 2.170 3.535 21.281", "Se 2.170 0.874 21.352"]}}, "free_path": {"highest_energy_mJ_per_m2": {"r2SCAN": 471, "HSE06": 485, "PBEsol": 465, "LDA": 507}, "agreement": "The methods agree on the sign. They span 42, or 9% of their mean size.", "its_share_of_the_vector": 0.5, "curve_r2SCAN": {"share_of_the_vector": [0.062, 0.125, 0.188, 0.25, 0.312, 0.375, 0.438, 0.5, 0.562, 0.625, 0.688, 0.75, 0.812, 0.875, 0.938], "energy_mJ_per_m2": [11.5, 46.1, 104, 185, 284, 384, 450, 471, 450, 384, 284, 185, 104, 46.1, 11.5], "restoring_stress_GPa": [0.85, 1.71, 2.57, 3.36, 3.81, 3.28, 1.46, 0.0, -1.46, -3.28, -3.81, -3.36, -2.57, -1.71, -0.85], "expansion_along_the_normal_ang": [0.0, -0.01, -0.02, -0.02, -0.01, 0.02, 0.1, 0.16, 0.1, 0.02, -0.01, -0.02, -0.02, -0.01, 0.0], "move_to_the_side_ang": [0.0, 0.0, 0.0, 0.0, 0.0, 0.0, 0.01, 0.01, 0.01, 0.0, 0.0, 0.0, 0.0, 0.0, 0.0], "gap_on_the_mesh_eV": [1.65, 1.62, 1.57, 1.5, 1.42, 1.36, 1.38, 1.38, 1.38, 1.36, 1.42, 1.5, 1.57, 1.62, 1.65], "shortest_distance_across_the_plane_ang": ["Se–Cd 2.66", "Cd–Se 2.68", "Cd–Se 2.71", "Cd–Se 2.76", "Cd–Se 2.85", "Cd–Se 3.02", "Cd–Se 3.33", "Cd–Se 3.60", "Cd–Se 3.33", "Cd–Se 3.02", "Cd–Se 2.85", "Cd–Se 2.76", "Cd–Se 2.71", "Cd–Se 2.68", "Se–Cd 2.66"]}, "at_the_highest_point_r2SCAN": {"on_the_coarser_mesh_mJ_per_m2": 468, "nearest_inequivalent_atoms": [{"element": "Cd", "height_ang": -1.86, "neighbours_ang": "1 Se at 2.591, 2 Se at 2.653", "bader_charge_e": 0.83}, {"element": "Se", "height_ang": -1.35, "neighbours_ang": "1 Cd at 2.591, 2 Cd at 2.671", "bader_charge_e": -0.83}, {"element": "Se", "height_ang": 0.84, "neighbours_ang": "1 Cd at 2.590, 2 Cd at 2.672", "bader_charge_e": -0.83}, {"element": "Cd", "height_ang": 1.35, "neighbours_ang": "1 Se at 2.590, 2 Se at 2.652", "bader_charge_e": 0.83}, {"element": "Cd", "height_ang": 2.23, "neighbours_ang": "3 Se at 2.673, 1 Se at 2.714", "bader_charge_e": 0.82}, {"element": "Se", "height_ang": 2.39, "neighbours_ang": "2 Cd at 2.652, 1 Cd at 2.657, 1 Cd at 2.714", "bader_charge_e": -0.8}], "cell_ang": [[4.34, 0.0, 0.0], [0.0, 7.078, 0.0], [-2.17, -0.014, 22.715]], "atoms_ang": ["Cd 0.000 7.106 1.211", "Se 0.000 4.444 1.145", "Cd 2.170 3.561 2.391", "Se 2.170 0.902 2.467", "Cd 2.170 7.112 4.987", "Se 2.170 4.450 4.894", "Cd 0.000 3.567 6.133", "Se 0.000 0.903 6.251", "Cd 0.000 7.159 8.796", "Se 0.000 4.449 8.639", "Cd 2.170 3.331 9.679", "Se 2.170 0.790 10.184", "Cd 0.000 6.855 12.887", "Se 0.000 4.316 12.375", "Cd 2.170 3.605 13.763", "Se 2.170 0.896 13.923", "Cd 2.170 7.092 16.429", "Se 2.170 4.428 16.308", "Cd 0.000 3.559 17.573", "Se 0.000 0.897 17.667", "Cd 0.000 7.085 20.171", "Se 0.000 4.427 20.092", "Cd 2.170 3.553 21.350", "Se 2.170 0.891 21.416"]}}, "perfect_crystal_r2SCAN": {"space_group": "P6_3mc (186)", "unstrained_cell_to_which_the_indices_refer": {"a_ang": 4.34, "b_ang": 4.34, "c_ang": 7.078, "alpha": 90.0, "beta": 90.0, "gamma": 120.0}, "bulk_modulus_at_fixed_shape_and_sites_GPa": 51, "unstrained_gap_eV": 1.11, "atoms": [{"element": "Cd", "neighbours_ang": "3 Se at 2.655, 1 Se at 2.661", "bader_charge_e": 0.83}, {"element": "Se", "neighbours_ang": "3 Cd at 2.655, 1 Cd at 2.661", "bader_charge_e": -0.83}]}, "run_times": ["r²SCAN relaxation of the perfect crystal, in the DFT code (4 atoms): 20 s on 8 vCPUs (AMD EPYC).", "a search of paths of slip on the learned potential PET-MAD (12 atoms): 21 s on 16 vCPUs (AMD EPYC).", "r²SCAN single points of the perfect crystal, in the DFT code (24 atoms): 86 s on 8 vCPUs (Intel Xeon).", "r²SCAN relaxations and single points along a slip, in the DFT code, 3 runs (24 atoms): 108 to 3,387 s each on 16 vCPUs (AMD EPYC, Intel Xeon).", "HSE06 single points on r²SCAN's structures, in the DFT code (24 atoms): 501 s on 16 vCPUs (Intel Xeon).", "PBEsol search for the perfect crystal's volume, in the DFT code (4 atoms): 10 s on 8 vCPUs (Intel Xeon).", "PBEsol single points on r²SCAN's structures, in the DFT code (24 atoms): 104 s on 16 vCPUs (Intel Xeon).", "LDA search for the perfect crystal's volume, in the DFT code (4 atoms): 13 s on 8 vCPUs (Intel Xeon).", "LDA single points on r²SCAN's structures, in the DFT code (24 atoms): 76 s on 16 vCPUs (AMD EPYC)."]}